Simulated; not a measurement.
{"formula": "LaIr4Ga", "space_group": "P6/mmm", "property": "Bader charges", "method": {"name": "r²SCAN, with Bader's analysis of the density", "program": "our DFT code", "known_error": "In our tests on over 100 crystals, our DFT code's and VASP's mean charges of an element differed by 0.01 e in the median, and by about 0.3 e at most, in perchlorates, where our DFT code's match a calculation with all the electrons."}, "notes": ["Sites are numbered by element in the order of the structure's list, and are given only where an element's atoms differ by 0.05 e or more.", "A Bader charge is not an oxidation state: in a salt it's usually smaller, and in an alloy it also counts how the atoms share the space.", "Our own script averages the atoms' charges, and gives any maximum of the density on a bond between two like atoms of a non-metal or metalloid to those atoms.", "Electrons between the atoms, as in an electride, count as an atom's unless the density has a maximum there.", "The values leave out spin–orbit coupling."], "structure": {"cell": {"a": 5.472, "c": 8.195}, "sites": [["La", "1a", 0, 0, 0], ["La", "1b", 0, 0, 0.5], ["Ir", "2c", "1/3", "2/3", 0], ["Ir", "6i", 0.5, 0, 0.254], ["Ga", "2d", "1/3", "2/3", 0.5]], "relaxed_in": "r²SCAN", "starting_structure": "a guess, made by putting other elements into another crystal's structure, and relaxing or resizing it with learned potentials"}, "values": {"mean_charges_e": {"La": 1.69, "Ir": -0.54, "Ga": 0.49}, "charges_of_unlike_sites_e": {"Ir1": -0.3, "Ir2": -0.62}, "mean_basin_volumes_Å3": {"La": 19.7, "Ir": 18.7, "Ga": 11.9}}, "ground_state": {"method": "r²SCAN", "program": "our DFT code", "energy_above_hull_meV_per_atom": 4, "magnetic_order": "none"}, "notes_on_the_results": {"notes": ["The remaining notes are on the crystal's structure and ground state.", "Spin–orbit coupling takes the ground state's density of states at the Fermi level from 0.60 to 0.72 per eV per atom."]}, "run_times": {"this_property": ["Our DFT code, r²SCAN single point with Bader charges (12 atoms, 486 k-points): 33 s on 4 vCPUs (AMD EPYC)."]}}